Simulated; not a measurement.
{"material": "P6/mmm TiB₂(10-12) on Fm-3m CrN(100)", "family": "metals on semiconductors and insulators", "design": {"substrate": "CrN", "film": "TiB2", "fit": 1}, "method": "One abrupt interface between two stoichiometric slabs in vacuum, at 0 K, with the film strained to the substrate. Indices are on the axes of each space group's standard setting. Each crystal was relaxed beforehand in r²SCAN+rVV10 in VASP. The learned potential PET-MAD ranked its faces and endings, and with D3 chose the arrangement, and but for magnetic metals and some other magnets set the film's thinning and inner displacements and each slab's far face, which DFT holds as they are. r²SCAN+rVV10 in our DFT code (PAW, 480 eV, dipole correction) relaxed up to 6 Å on each side of the interface, and the same atoms of each slab alone, for up to three pairs of endings. The values are those of the pair with the highest work of separation less the cost of its two cuts, which is the potential's less what the bare slabs gain in DFT. Band edges are those of the unstrained bulk crystals in HSE06, plus any spin–orbit shift from r²SCAN in VASP, lined up by the atoms' potentials in each slab's middle, and followed to the interface along any field there.", "check_against_measurements": {"summary": "The barriers were compared with published measurements on 249 pairs, whatever face was measured and with a pair's two barriers related by its measured gap, and were 0.45 eV off for electrons and 0.53 for holes (root mean square), with the largest misses on wide gaps. Their differences between two substrates under one metal beat predicting none, though for electrons only narrowly without the gaps of over 5 eV, but those between two metals on one substrate didn't: they were 0.44 eV off against 0.38, though 70% of those measured at 0.2 eV or more had the right sign. The works were compared with those of 62 pairs, mostly from liquid drops on ceramics or glass and then raised by 28% (the median by which the solid metals' calculated surface energies exceed their liquids' measured surface tensions), and were 0.76 J/m² too high on average, most of all on nitrides, SiC and diamond, and their differences were worse than predicting none (1.04 against 0.54 J/m²). The dipole is unchecked. Where two metals' barriers were calculated to differ by 0.65 eV or more, the measured difference was typically a third of that, so a ranking of metals is the calculation's, and may not hold in real contacts. The 25 electron barriers that were calculated at 0.6 eV or less, with 1.5 eV or more for holes, were 0.5 eV too low on average. About a fifth of the library was added after this comparison: most of its magnets, ordered alloys and semimetals, every crystal of over 24 atoms, and those with Pr, Nd or a noble gas. Eleven electron barriers with those metals, seven of them Cr's, were then 0.77 eV off, or 0.43 without Cr on BN, which was 2.2 eV too low. Three more were stopped unfinished.", "properties": {"electron barrier": {"bar": "missed, with an error in a change of substrate of 0.63 eV, against a bar of 0.40 and 1.31 for predicting no change", "least_change_taken_as_resolved": "0.65 eV"}, "hole barrier": {"bar": "missed, with an error in a change of substrate of 0.80 eV, against a bar of 0.40 and 1.71 for predicting no change", "least_change_taken_as_resolved": "0.8 eV"}}, "failed": {"a barrier's change between two metals on one substrate": "an error of 0.44 eV, against a bar of 0.40 and 0.38 for predicting no change", "work of separation": "an error in a change of 1.04 J/m², against a bar of 0.45 and 0.54 for predicting no change"}}, "known_limit": "Against measurements of liquid metals on crystals with a gap, this method's works of separation did worse than predicting no change. They are those of ideal, clean faces, and can be many times the measured ones, above all on diamond, SiC and nitrides. Our DFT code often warns that a k-mesh, which is shifted off Γ, lacks the crystal's symmetry. For 107 bulk crystals with that warning, the HSE06 gaps were within 0.1 eV of VASP's. Its effect on the slabs is untested.", "warnings": ["Real CrN has another antiferromagnetic order than this one.", "HSE06 can miss a magnet's gap by over 1 eV. It makes those of iron(III)'s and chromium(III)'s oxides too wide, and those of manganese(II)'s compounds too narrow.", "Nothing tests how far the two crystals would react in time, or whether this interface could be grown. Other faces, endings or oxygen contents can give very different values."], "caution": "Some of these results are doubtful; see the notes after them.", "substrate": {"formula": "CrN", "space_group": "Fm-3m", "lattice_lengths_A": [4.15, 4.15, 4.15], "face": "(100)", "cells_in_the_ending": 1, "outer_planes_before_relaxing": "Cr₂N₂, Cr₂N₂ at 2.1 Å", "on_the_relaxed_bare_face": "each element's outermost atom lies at a depth of 0.0 Å for N and 0.1 Å for Cr", "space_group_note": "The group is that without the spins. The cell was relaxed in a magnetic order of lower symmetry.", "hse06_gap_eV": 1.62, "r2scan_rvv10_gap_without_spin_orbit_coupling_eV": 0.29, "spin_orbit_coupling_included": false, "bare_ionisation_energy_eV": 4.9, "bare_electron_affinity_eV": 3.28}, "film": {"formula": "TiB2", "space_group": "P6/mmm", "lattice_lengths_A": [3.026, 3.026, 3.219], "face": "(10-12)", "cells_in_the_ending": 1, "outer_planes_before_relaxing": "Ti, B at 0.5 Å, B at 0.9 Å, Ti at 1.4 Å", "on_the_relaxed_bare_face": "each element's outermost atom lies at a depth of 0.0 Å for Ti and 0.4 Å for B", "note": "The lattice lengths are the unstrained crystal's, and the bare levels the strained film's.", "bare_work_function_eV": 3.37}, "fit": "2 cells of TiB₂(10-12) on 2 of CrN(100), with [1-210] along [01-1], in 34.4 Å² and 136 atoms; the film is strained by −2.9% and −4.8% in the plane and +0.9% along its normal", "values": {"electron_barrier_eV": 0.26, "hole_barrier_eV": 1.36, "work_of_separation_J_per_m2": 3.64, "shortest_distance_across_A": 1.61, "interface_dipole_eV": -0.17}, "standard_errors": {"electron_barrier_eV": 0.2, "hole_barrier_eV": 0.2, "interface_dipole_eV": 0.2}, "definitions": {"electron_barrier_eV": "The substrate's conduction edge less the Fermi level.", "hole_barrier_eV": "The Fermi level less the substrate's valence edge.", "work_of_separation_J_per_m2": "The energy to part the interface into two relaxed slabs, with the film still strained.", "shortest_distance_across_A": "The shortest distance between an atom of the substrate and one of the film.", "interface_dipole_eV": "How far joining raises the film's levels against the substrate's, from where a common vacuum level puts them.", "standard_errors": "Rough allowances for tied endings, a field in a slab, charge in r²SCAN's bands or a semimetal's gap on the k-mesh. They aren't statistical, and leave out the method's own error."}, "search": ["the learned potential PET-MAD, with D3's dispersion, relaxed 32 placings of 2 pairs of endings, and has a work of separation of 2.83 J/m² for this one", "CrN ends, before relaxing and in one cell of its face, in Cr₂N₂, Cr₂N₂ at 2.1 Å", "TiB₂ ends, before relaxing and in one cell of its face, in Ti, B at 0.5 Å, B at 0.9 Å, Ti at 1.4 Å", "the potential has no spin, and was given Al in place of Cr", "in the search, magnetic CrN kept its bulk's structure throughout"], "other_endings": ["in the same DFT with TiB₂ ending in B, B at 0.5 Å, Ti at 0.9 Å, B at 1.4 Å, which ranks 1.25 J/m² behind: electron barrier 0.62 eV, hole barrier 1.00 eV, dipole +1.25 eV and work of separation 2.37 J/m², with a bare work function of 5.15 eV for TiB₂ and B–N nearest across (its joined cell's furthest atom, of B, moved 0.20 Å; less sure, for states deep in a bare slab's gap)"], "bonding": "shortest distance across 1.61 Å (B–N, the film's atom first); contacts within 1.17 times their covalent radii and 0.7 Å of both atoms' shortest: B–N 5.8 per nm² at 1.61 Å, Ti–N 5.8 per nm² at 1.96 Å, B–Cr 5.8 per nm² at 2.47 Å, Ti–Cr 5.8 per nm² at 3.12 Å", "magnetism": ["bulk CrN is antiferromagnetic, with 2.8 µB on Cr, which came lowest from 3 collinear starts in VASP's r²SCAN before it was relaxed, by 23 meV for each magnetic atom; longer and non-collinear orders weren't tried, and the real crystal's may differ", "in our DFT code's spheres, which differ from VASP's, its magnetic atoms nearest the interface have 2.3 to 2.5 µB on Cr, against 2.3 µB on Cr at the bare face; inside the slab they have 2.4 µB on Cr", "CrN's cells are counted as magnetic ones, and its slab's moments needn't cancel", "with spins started as in the bulk, the joined cell has 0.0 µB, and its parts 0.0"], "moments_of_the_structures_atoms_bohr_magnetons": [2.42, -0.0, -2.42, 0.0, 2.35, 0.04, -2.35, -0.04, 2.37, -0.0, -2.37, 0.0, 2.36, -0.0, -2.36, 0.0, 2.36, 0.0, -2.36, -0.0, 2.36, 0.0, -2.36, -0.0, 2.37, 0.0, -2.37, -0.0, 2.35, -0.0, -2.35, 0.0, 2.35, -0.0, -2.35, 0.0, 2.27, -0.01, -2.27, 0.01, 2.46, 0.01, -2.46, -0.01, 2.42, -0.0, -2.42, 0.0, 2.35, 0.04, -2.35, -0.04, 2.37, -0.0, -2.37, 0.0, 2.36, -0.0, -2.36, 0.0, 2.36, -0.0, -2.36, 0.0, 2.37, 0.0, -2.37, -0.0, 2.37, -0.0, -2.37, 0.0, 2.37, -0.0, -2.37, 0.0, 2.34, -0.01, -2.34, 0.01, 2.33, -0.0, -2.33, 0.0, 2.26, -0.01, -2.26, 0.01, 0.0, 0.0, -0.0, 0.0, -0.0, -0.0, 0.0, 0.0, -0.0, 0.0, -0.0, 0.0, 0.0, 0.0, -0.01, -0.0, -0.0, -0.0, -0.0, -0.0, -0.0, -0.0, 0.0, -0.02, -0.0, -0.0, 0.0, -0.0, 0.0, 0.0, -0.0, -0.0, 0.0, -0.0, 0.0, -0.0, -0.0, -0.0, 0.01, 0.0, 0.0, 0.0, 0.0, 0.0, 0.0, 0.0, -0.0, 0.02], "structure": {"cell_A": [[0.0, 5.765, 0.0], [-5.971, 0.0, 0.0], [0.0, 0.0, 46.08]], "symbols": "Cr N Cr N Cr N Cr N Cr N Cr N Cr N Cr N Cr N Cr N Cr N Cr N Cr N Cr N Cr N Cr N Cr N Cr N Cr N Cr N Cr N Cr N Cr N Cr N Cr N Cr N Cr N Cr N Cr N Cr N Cr N Cr N Cr N Cr N Cr N Cr N Cr N Cr N Cr N Cr N Cr N Cr N Cr N Cr N B B Ti B B Ti B B Ti B B Ti B B Ti B B Ti B B Ti B B Ti B B Ti B B Ti B B Ti B B Ti B B Ti B B Ti B B Ti B B Ti", "substrate_atoms": 88, "positions_from_the_learned_potential_A": [[-0.0, 1.84, 6.59], [-1.49, 3.28, 6.59], [-0.0, 4.72, 6.59], [-1.49, 0.4, 6.59], [-1.49, 3.38, 8.66], [-0.0, 4.83, 8.66], [-1.49, 0.5, 8.66], [-0.0, 1.94, 8.66], [-0.0, 4.93, 10.73], [-1.49, 0.61, 10.73], [-0.0, 2.05, 10.73], [-1.49, 3.49, 10.73], [-1.49, 0.71, 12.8], [-0.0, 2.15, 12.8], [-1.49, 3.59, 12.8], [-0.0, 5.03, 12.8], [-0.0, 2.26, 14.88], [-1.49, 3.7, 14.88], [-0.0, 5.14, 14.88], [-1.49, 0.82, 14.88], [-1.49, 3.8, 16.95], [-0.0, 5.24, 16.95], [-1.49, 0.92, 16.95], [-0.0, 2.36, 16.95], [-0.0, 5.35, 19.02], [-1.49, 1.02, 19.02], [-0.0, 2.47, 19.02], [-1.49, 3.91, 19.02], [-1.49, 1.13, 21.09], [-0.0, 2.57, 21.09], [-1.49, 4.01, 21.09], [-0.0, 5.45, 21.09], [-0.0, 2.67, 23.16], [-1.49, 4.12, 23.16], [-0.0, 5.56, 23.16], [-1.49, 1.23, 23.16], [-1.49, 4.22, 25.24], [0.0, 5.66, 25.24], [-1.49, 1.34, 25.24], [-0.0, 2.78, 25.24], [-2.99, -0.0, 27.31], [-1.49, 1.44, 27.31], [-2.99, 2.88, 27.31], [-1.49, 4.32, 27.31], [-2.99, 1.84, 6.59], [-4.48, 3.28, 6.59], [-2.99, 4.72, 6.59], [-4.48, 0.4, 6.59], [-4.48, 3.38, 8.66], [-2.99, 4.83, 8.66], [-4.48, 0.5, 8.66], [-2.99, 1.94, 8.66], [-2.99, 4.93, 10.73], [-4.48, 0.61, 10.73], [-2.99, 2.05, 10.73], [-4.48, 3.49, 10.73], [-4.48, 0.71, 12.8], [-2.99, 2.15, 12.8], [-4.48, 3.59, 12.8], [-2.99, 5.03, 12.8], [-2.99, 2.26, 14.88], [-4.48, 3.7, 14.88], [-2.99, 5.14, 14.88], [-4.48, 0.82, 14.88], [-4.48, 3.8, 16.95], [-2.99, 5.24, 16.95], [-4.48, 0.92, 16.95], [-2.99, 2.36, 16.95], [-2.99, 5.35, 19.02], [-4.48, 1.02, 19.02], [-2.99, 2.47, 19.02], [-4.48, 3.91, 19.02], [-4.48, 1.13, 21.09], [-2.99, 2.57, 21.09], [-4.48, 4.01, 21.09], [-2.99, 5.45, 21.09], [-2.99, 2.67, 23.16], [-4.48, 4.12, 23.16], [-2.99, 5.56, 23.16], [-4.48, 1.23, 23.16], [-4.48, 4.22, 25.24], [-2.99, 5.66, 25.24], [-4.48, 1.34, 25.24], [-2.99, 2.78, 25.24], [0.0, 0.0, 27.31], [-4.48, 1.44, 27.31], [0.0, 2.88, 27.31], [-4.48, 4.32, 27.31], [-2.95, 1.43, 39.49], [-2.16, 5.75, 39.2], [-4.36, 5.75, 38.74], [-0.69, 5.75, 38.32], [-5.94, 4.31, 37.84], [-2.2, 4.31, 37.33], [-4.5, 1.43, 36.88], [-3.76, 5.75, 36.43], [-0.06, 5.75, 35.97], [-2.32, 5.75, 35.5], [-1.59, 4.31, 35.04], [-3.86, 4.31, 34.59], [-0.15, 1.43, 34.12], [-5.39, 5.75, 33.67], [-1.68, 5.75, 33.2], [-3.96, 5.75, 32.76], [-3.24, 4.31, 32.3], [-5.48, 4.31, 31.79], [-1.79, 1.43, 31.41], [-1.03, 5.75, 30.92], [-3.35, 5.75, 30.47], [-5.57, 5.75, 29.71], [-4.8, 4.31, 29.1], [-1.34, 4.31, 29.24], [-2.95, 4.31, 39.49], [-2.16, 2.87, 39.2], [-4.36, 2.87, 38.74], [-0.69, 2.87, 38.32], [-5.94, 1.43, 37.84], [-2.2, 1.43, 37.33], [-4.5, 4.31, 36.88], [-3.76, 2.87, 36.43], [-0.06, 2.87, 35.97], [-2.32, 2.87, 35.5], [-1.59, 1.43, 35.04], [-3.86, 1.43, 34.59], [-0.15, 4.31, 34.12], [-5.39, 2.87, 33.67], [-1.68, 2.87, 33.2], [-3.96, 2.87, 32.76], [-3.23, 1.43, 32.3], [-5.48, 1.43, 31.79], [-1.79, 4.31, 31.41], [-1.03, 2.87, 30.92], [-3.35, 2.87, 30.47], [-5.57, 2.87, 29.71], [-4.8, 1.42, 29.1], [-1.34, 1.43, 29.24]], "relaxed_positions_A": [[0.0, 1.84, 6.59], [-1.49, 3.28, 6.59], [0.0, 4.72, 6.59], [-1.49, 0.4, 6.59], [-1.49, 3.38, 8.66], [0.0, 4.83, 8.66], [-1.49, 0.5, 8.66], [0.0, 1.94, 8.66], [0.0, 4.93, 10.73], [-1.49, 0.61, 10.73], [0.0, 2.05, 10.73], [-1.49, 3.49, 10.73], [-1.49, 0.71, 12.8], [0.0, 2.15, 12.8], [-1.49, 3.59, 12.8], [0.0, 5.03, 12.8], [0.0, 2.26, 14.88], [-1.49, 3.7, 14.88], [0.0, 5.14, 14.88], [-1.49, 0.82, 14.88], [-1.49, 3.8, 16.95], [0.0, 5.24, 16.95], [-1.49, 0.92, 16.95], [0.0, 2.36, 16.95], [0.0, 5.35, 19.02], [-1.49, 1.02, 19.02], [0.0, 2.47, 19.02], [-1.49, 3.91, 19.02], [-1.49, 1.13, 21.09], [0.0, 2.57, 21.09], [-1.49, 4.01, 21.09], [0.0, 5.45, 21.09], [-0.0, 2.68, 23.15], [-1.49, 4.11, 23.15], [-0.0, 5.56, 23.15], [-1.49, 1.23, 23.15], [-1.5, 4.23, 25.21], [0.01, 5.66, 25.24], [-1.5, 1.34, 25.21], [0.01, 2.77, 25.24], [-2.98, 0.02, 27.34], [-1.48, 1.45, 27.21], [-2.98, 2.9, 27.34], [-1.48, 4.33, 27.21], [-2.99, 1.84, 6.59], [-4.48, 3.28, 6.59], [-2.99, 4.72, 6.59], [-4.48, 0.4, 6.59], [-4.48, 3.38, 8.66], [-2.99, 4.83, 8.66], [-4.48, 0.5, 8.66], [-2.99, 1.94, 8.66], [-2.99, 4.93, 10.73], [-4.48, 0.61, 10.73], [-2.99, 2.05, 10.73], [-4.48, 3.49, 10.73], [-4.48, 0.71, 12.8], [-2.99, 2.15, 12.8], [-4.48, 3.59, 12.8], [-2.99, 5.03, 12.8], [-2.99, 2.26, 14.88], [-4.48, 3.7, 14.88], [-2.99, 5.14, 14.88], [-4.48, 0.82, 14.88], [-4.48, 3.8, 16.95], [-2.99, 5.24, 16.95], [-4.48, 0.92, 16.95], [-2.99, 2.36, 16.95], [-2.99, 5.35, 19.02], [-4.48, 1.02, 19.02], [-2.99, 2.47, 19.02], [-4.48, 3.91, 19.02], [-4.48, 1.13, 21.09], [-2.99, 2.57, 21.09], [-4.48, 4.01, 21.09], [-2.99, 5.45, 21.09], [-2.99, 2.68, 23.16], [-4.48, 4.11, 23.18], [-2.99, 5.56, 23.16], [-4.48, 1.23, 23.18], [-4.47, 4.22, 25.22], [-3.0, 5.66, 25.22], [-4.47, 1.34, 25.22], [-3.0, 2.78, 25.22], [0.04, 0.01, 27.27], [-4.48, 1.45, 27.5], [0.04, 2.9, 27.27], [-4.48, 4.33, 27.5], [-2.93, 1.44, 39.48], [-2.14, 5.77, 39.18], [-4.34, 5.77, 38.72], [-0.67, 5.77, 38.3], [-5.92, 4.33, 37.82], [-2.18, 4.33, 37.31], [-4.48, 1.44, 36.86], [-3.74, 5.77, 36.41], [-0.04, 5.77, 35.95], [-2.3, 5.77, 35.48], [-1.58, 4.33, 35.02], [-3.84, 4.33, 34.57], [-0.14, 1.44, 34.09], [-5.38, 5.77, 33.63], [-1.67, 5.77, 33.17], [-3.95, 5.77, 32.72], [-3.22, 4.33, 32.26], [-5.48, 4.33, 31.75], [-1.79, 1.44, 31.34], [-1.03, 5.77, 30.85], [-3.34, 5.77, 30.44], [-5.59, 5.77, 29.71], [-4.82, 4.33, 29.07], [-1.34, 4.33, 29.16], [-2.93, 4.33, 39.48], [-2.14, 2.89, 39.18], [-4.34, 2.88, 38.72], [-0.67, 2.88, 38.3], [-5.92, 1.44, 37.82], [-2.18, 1.44, 37.31], [-4.48, 4.33, 36.86], [-3.74, 2.89, 36.41], [-0.04, 2.88, 35.95], [-2.3, 2.89, 35.48], [-1.58, 1.44, 35.02], [-3.84, 1.44, 34.57], [-0.14, 4.33, 34.09], [-5.38, 2.89, 33.63], [-1.67, 2.89, 33.17], [-3.95, 2.89, 32.72], [-3.22, 1.44, 32.26], [-5.48, 1.44, 31.75], [-1.79, 4.33, 31.34], [-1.03, 2.89, 30.85], [-3.34, 2.89, 30.44], [-5.59, 2.89, 29.71], [-4.82, 1.44, 29.07], [-1.34, 1.44, 29.16]], "largest_force_eV_per_A": 0.036}, "notes_on_the_results": {"warnings": ["Alone, the slab of CrN has states deep in its gap, as a face that isn't fully reconstructed does. Its bare levels, the dipole and the work may therefore be far from a real surface's, and so may the line-up where the crystals hardly bond.", "The Fermi level has reached r²SCAN's own conduction band, whose carriers hold it back, so the barriers are less sure. The edges are read just behind the relaxed atoms."]}, "run_times": ["structure search with the learned potential PET-MAD and D3 (136 atoms): 129 s on 16 vCPUs (Intel Xeon).", "r²SCAN+rVV10 potentials and edges of a bulk crystal in our DFT code (4 atoms): 5 s on 16 vCPUs (AMD EPYC).", "HSE06 band edges of a bulk crystal in our DFT code (4 atoms): 26 s on 16 vCPUs (Intel Xeon).", "r²SCAN+rVV10 relaxation of a slab in our DFT code, 5 runs (48 to 136 atoms): 93 to 2,331 s each on 16 vCPUs (AMD EPYC, Intel Xeon).", "r²SCAN+rVV10 single point of a slab in our DFT code, 2 runs (136 atoms): 322 to 649 s each on 60 vCPUs (Intel Xeon).", "r²SCAN+rVV10 single point of a slab in our DFT code, 3 runs (48 to 88 atoms): 46 to 132 s each on 16 vCPUs (AMD EPYC, Intel Xeon)."]}